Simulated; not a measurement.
{"reaction": "Rh(C2H4)2Cp + AlH3 → RhH(C2H4)2 + AlH2Cp", "what": "Exchange of ligands in the gas: Cp on Rh changes places with H on the Al of AlH3.", "abbreviations": {"Cp": "cyclopentadienyl, C5H5"}, "about": "One reaction of two uncharged molecules in the gas. The first is a precursor for atomic layer or chemical vapour deposition, a fragment of one or the product of its earlier exchanges, and the other a co-reactant, etchant, by-product or radical that it may meet. Such reactions run where doses overlap, and are only analogues of those on a surface. The reaction was listed by rule, so the same pair may react faster in another way, and its molecules may never have been made. Each is taken as a monomer, though some, such as BH3 and many of Al's, dimerise. Formulas show which atoms are joined, and no multiple bonds.", "method": {"program": "PySCF 2.15.1, in Gaussian basis sets with density fitting. Elements beyond Kr have scalar-relativistic core potentials, and lighter ones no relativity.", "search": "The learned potential OrbMol-v2 searched each molecule's shapes, conformers and spins. It sought the path from random guesses with the bonds half made, and by drawing the free molecules together, and followed each saddle down on both sides. Isomers of one complex are taken to interconvert freely.", "structures": "The lowest few forms of each molecule and the lowest path's saddles were relaxed in ωB97X-D3(BJ), in def2-TZVP with def2-SVP on C and H. So were that path's intermediates, and the reactants' complex and the deepest one where the potential binds them by over 34 kJ/mol, in one whole spin. That functional also gave the harmonic vibrations (by finite differences), the dipoles, the Mayer bond orders and the Hirshfeld charges, whose free atoms are spherical, spin-restricted Hartree–Fock ones.", "energies": "Single points on those structures in def2-TZVPD, with no counterpoise correction. ωB97M-V is the main method, and each molecule has the spin that is lowest in it. Open shells are unrestricted, and so is a singlet saddle, pair's complex or molecule with a partly filled d shell, where ωB97X-D3(BJ) finds that lower. Those states were tested for stability only in that functional, from which the others start. The d⁰ molecules of Cr, Ru and Os were tested too, unless a doubt says otherwise, but are taken as open shells only where all four functionals prefer that by 8 kJ/mol or more, since exact exchange favours it. Other singlet molecules are restricted and untested. r²SCAN has no exact exchange, and usually puts barriers too low. Spin–orbit coupling is left out, but for the levels of free O, OH and halogen atoms, which are from separate first-order PBE0 runs in our DFT code.", "thermal_terms": "Ideal gases at 1 bar, of rigid rotors with unscaled harmonic vibrations, each in one conformer. The entropy of modes under about 100 cm⁻¹ is damped by Grimme's formula. All the methods share these terms.", "rates": "Transition-state theory from the free reactants over each saddle, with Eckart's tunnelling. That is in series with their meeting, as hard spheres 5 Å across, and with the products' parting, by detailed balance with such a meeting (or for a single product, with its falling apart at kT/h). They're forward rates, in the limit of high pressure, with any complex in a steady state. An error of 10 kJ/mol changes one eightfold at 300 °C. The shared entropies' error can be tenfold too, and isn't in the spread."}, "known_errors": ["Against measurements on small molecules, ωB97M-V missed three of our five marks. Its reaction enthalpies are off by 7 kJ/mol on average (8%) in 27 cases with no transition metal, which passed, and by 20 (24%) in 14 with one, which missed. Its 16 rates of abstraction are off threefold on average, which passed. Its 12 other rates are off twentyfold, and their changes between like cases by 106%, which missed. The worst are its only two of transition metals: Ti(NMe2)4 with NH3 is ten million times too slow, for no known reason, and Fe(CO)4 with H2, which changes spin, 20,000 times too fast. Its 20 activation energies are off by 7 kJ/mol (42%), which missed. In that order CCSD(T), which lacks that Ti case, is off by 6%, 16%, elevenfold, eightfold and 21%. Four more cases have no calculated rate. Nearly all the rates are of silanes and germanes, and none is of Mo, W, Ru, Rh or Ir, nor of an exchange between centres, a silylation, an addition to an oxo or a transfer of O.", "In 47 random cases with a rate, most of them small, a separate search from other random starts gave one over ten times higher in 1 (2%), by 300,000 times, and over ten times lower in 2.", "DFT refines only the potential's lowest saddle for a stage, unless that fails. "], "molecules": {"Rh(C2H4)2Cp": {"spin": "singlet", "reacting_bonds": ["Rh–C 2.20 Å, order 0.46; summed over that group's 5 donor atoms, 1.83"], "charges_e": ["Rh +0.37"], "dipole_D": 0.59, "symmetry_number": 1}, "AlH3": {"spin": "singlet", "reacting_bonds": ["Al–H 1.59 Å, order 0.95"], "charges_e": ["Al +0.49"], "dipole_D": 0.0, "symmetry_number": 6}, "RhH(C2H4)2": {"spin": "singlet", "reacting_bonds": ["Rh–H 1.50 Å, order 0.97"], "charges_e": ["Rh +0.31"], "dipole_D": 1.1, "symmetry_number": 1}, "AlH2Cp": {"spin": "singlet", "reacting_bonds": ["Al–C 2.23 Å, order 0.35; summed over that group's 5 donor atoms, 1.88"], "charges_e": ["Al +0.40"], "dipole_D": 1.88, "symmetry_number": 1}}, "reaction_enthalpy_at_298_K_kJ_mol": {"ωB97M-V": 82.8, "PW6B95-D3(BJ)": 73.2, "PBE0-D3(BJ)": 73.9, "r²SCAN-D4": 75.4, "range": "9.6 kJ/mol, 13% of their mean size", "signs": "agree"}, "of_which_zero_point_kJ_mol": 0.0, "reaction_entropy_at_298_K_J_mol_K": 41.2, "ωB97M-V_reaction_free_energy_at_1_bar_kJ_mol": {"100 °C": 67.4, "200 °C": 63.2, "300 °C": 59.1, "400 °C": 54.9}, "paths": [{"whole_spin": "singlet", "tries": 116, "path": "The lowest found. A lower one may exist.", "stages": [{"imaginary_mode_cm-1": "246i", "enthalpy_over_the_free_reactants_at_298_K_kJ_mol": {"ωB97M-V": 17.9, "PW6B95-D3(BJ)": 8.3, "PBE0-D3(BJ)": 9.0, "r²SCAN-D4": 5.4, "range": "12.5 kJ/mol, 123% of their mean size", "signs": "agree"}, "of_which_zero_point_kJ_mol": 6.4, "entropy_at_298_K_J_mol_K": -166.7, "parting": ["Rh–C 2.18 Å, order 0.38; summed over that group's 5 donor atoms, 1.51", "Al–H 1.60 Å, order 0.78"], "forming": ["Rh–H 2.28 Å, order 0.17", "Al–C 2.29 Å, order 0.35; summed over that group's 5 donor atoms, 0.45"], "other_bonds_between_the_two": ["Rh–Al 2.98 Å, order 0.19"], "charge_on_the_first_reactants_atoms_e": 0.26, "structure_Å": "Rh 0.00 0.00 0.00; C -0.27 0.47 -2.06; H -1.33 0.54 -2.32; H 0.30 -0.25 -2.65; C 0.37 1.55 -1.44; H 1.46 1.65 -1.51; H -0.16 2.47 -1.21; C -2.10 -0.06 0.19; H -2.36 -0.89 0.86; H -2.60 -0.09 -0.78; C -1.63 1.15 0.72; H -1.51 1.26 1.81; H -1.76 2.08 0.17; C 0.23 -1.79 1.39; H -0.59 -2.10 2.04; C 1.51 -1.25 1.87; H 1.84 -1.28 2.91; C 2.33 -1.11 0.74; H 3.34 -0.69 0.74; C 1.62 -1.57 -0.41; H 2.04 -1.64 -1.42; C 0.39 -2.15 0.02; H -0.32 -2.71 -0.59; Al 1.47 0.97 2.40; H 0.36 0.95 3.55; H 1.09 1.71 1.04; H 3.00 1.10 2.83"}, {"no_barrier": "On the potential the free products can fall together into an intermediate with both the old and the new bonds with no barrier. ωB97X-D3(BJ) single points at 20 places on that approach, from +15 to -110 kJ/mol over those molecules in their lowest spins, show none over 4 kJ/mol, though one between two of them wouldn't show, and that functional and basis tend to bind more than ωB97M-V does."}], "lowest_complexes_found": [{"what": "the products' complex", "enthalpy_over_the_free_reactants_at_298_K_kJ_mol": {"ωB97M-V": -72.8, "PW6B95-D3(BJ)": -80.3, "PBE0-D3(BJ)": -83.4, "r²SCAN-D4": -85.3, "range": "12.5 kJ/mol, 16% of their mean size", "signs": "agree"}, "entropy_at_298_K_J_mol_K": -141.2, "parting": ["Rh–C 3.27 Å, order 0.03; summed over that group's 5 donor atoms, 0.07", "Al–H 1.82 Å, order 0.45"], "forming": ["Rh–H 1.66 Å, order 0.50", "Al–C 2.08 Å, order 0.61; summed over that group's 5 donor atoms, 1.35"], "other_bonds_between_the_two": ["Rh–Al 2.44 Å, order 0.48", "Rh–H 1.69 Å, order 0.42"], "charge_on_the_first_reactants_atoms_e": 0.03}, {"what": "the reactants' complex", "enthalpy_over_the_free_reactants_at_298_K_kJ_mol": {"ωB97M-V": -69.9, "PW6B95-D3(BJ)": -75.8, "PBE0-D3(BJ)": -71.2, "r²SCAN-D4": -67.3, "range": "8.5 kJ/mol, 12% of their mean size", "signs": "agree"}, "entropy_at_298_K_J_mol_K": -169.0, "parting": ["Rh–C 2.19 Å, order 0.49; summed over that group's 5 donor atoms, 2.09", "Al–H 1.61 Å, order 0.93"], "forming": ["Rh–H 3.41 Å, order 0.02", "Al–C 2.93 Å, order 0.07"], "other_bonds_between_the_two": ["Rh–Al 2.74 Å, order 0.32"], "charge_on_the_first_reactants_atoms_e": 0.39}]}], "rates": {"°C": [100, 200, 300, 400], "log10_rate_constant_cm3_per_molecule_and_s": {"ωB97M-V": [-19.0, -17.0, -16.4, -16.0], "PW6B95-D3(BJ)": [-17.7, -16.0, -15.5, -15.2], "PBE0-D3(BJ)": [-17.8, -16.0, -15.5, -15.3], "r²SCAN-D4": [-17.9, -15.9, -15.2, -15.0], "range": [1.3, 1.1, 1.2, 1.0]}, "ωB97M-V_log10_chance_per_collision": [-9.6, -7.7, -7.1, -6.7], "ωB97M-V_limited_at_300_°C_by": "a saddle", "ωB97M-V_tunnelling_factor_at_the_highest_saddle": [1.0, 1.0, 1.0, 1.0]}, "run_times": ["search over shapes, conformers and spins, with the learned potential OrbMol-v2, 4 runs (4 to 23 atoms): 13 to 139 s each on 4 vCPUs (Intel Xeon).", "ωB97X-D3(BJ) relaxations and vibrations, and single points in four functionals, in PySCF, 2 runs (14 to 23 atoms): 393 to 2,689 s each on 8 vCPUs (Intel Xeon).", "ωB97X-D3(BJ) relaxations and vibrations, and single points in four functionals, in PySCF, 2 runs (4 to 13 atoms): 15 to 369 s each on 4 vCPUs (AMD EPYC, Intel Xeon).", "search for a reaction's path, with the learned potential OrbMol-v2 (27 atoms): 1,226 s on 16 vCPUs (AMD EPYC).", "ωB97X-D3(BJ) saddle search and vibrations, and single points in four functionals, in PySCF (27 atoms): 3,183 s on 8 vCPUs (AMD EPYC).", "ωB97X-D3(BJ) single points along a path, in PySCF (27 atoms): 1,214 s on 8 vCPUs (AMD EPYC).", "ωB97X-D3(BJ) relaxation of a complex, its vibrations, and single points in four functionals, in PySCF, 2 runs (27 atoms): 3,529 to 4,291 s each on 8 vCPUs (AMD EPYC)."]}